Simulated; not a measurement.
{"property": "segregation of a dopant, solute or vacancy to a planar fault", "host": "Ir", "host_structure": "fcc", "fault": "top of the slip by 1/6[1 1 -2] on (1 1 1)", "guest": "Ta on a site of Ir", "series": ["Guests on sites of Ir at the top of the slip by 1/6[1 1 -2] on (1 1 1) in fcc Ir"], "definition": "A segregation energy is that of the cell with the guest at a site, less that with it at the reference, 10.0 Å from the fault's middle. A negative one means that the fault binds the guest. The crystal has slipped by 0.58 of the vector, where its energy is highest, so a negative one lowers the barrier to slip.", "method": "r²SCAN, with plane waves and PAW, in a fixed periodic cell of 120 sites, in which the faults lie 22 Å apart and the guest 9.4 Å from its images. The learned potential PET-MAD, which knows no charge, relaxed 15 starts, with the guest or its neighbours pushed off each site. r²SCAN relaxed every atom, from each ideal site, keeping each start's symmetry, with each atomic plane's centre held sideways. The plane waves faded out smoothly about a cutoff of 570 eV, with Gaussian smearing of 0.2 eV, and energies are taken to zero width. It was relaxed on 4×4×1 k-points, and its energy is on 7×7×2. The DFT code's search for lower electronic states ran on each final structure, on the coarser mesh, and included magnetic ones. PBEsol and RPBE repeated the main sites as single points on r²SCAN's structures, at 330 and 330 eV. The structures were scaled by 0.996 for PBEsol and 1.011 for RPBE, which brings the pure host to that functional's own volume. There is no spin–orbit coupling, and no vibration or temperature. Neighbours are listed out to 3.32 Å, or to 1.22 times the nearest one's distance if that is more.", "known_errors": "These segregation energies haven't been checked against measurements. Wider or longer cells, or denser k-meshes, moved the energies of ten substitutional solutes in nonmagnetic elemental metals by 0.005 eV (5%) on average, and at most by 0.02. Larger cells weren't tried in compounds. A search with three times the starts and no symmetry changed one of 13 cases drawn at random, none of them an interstitial, by over 0.01 eV. That was Ni in TiN, by 0.06, which can leave its site in several directions. A metal's expansion is an estimate, corrected by the finer mesh's stress and a guessed stiffness, and can differ by 0.05 Å from its relaxed structure's.", "segregation_energy_on_the_site_nearest_the_fault's_middle_eV": {"r2SCAN": -0.052, "PBEsol": -0.055, "RPBE": -0.04}, "agreement": "The methods agree on the sign. They span 0.015, or 31% of their mean size.", "lowest_site_near_the_fault": {"height_ang": -3.37, "segregation_energy_eV": {"r2SCAN": -0.196, "PBEsol": -0.179, "RPBE": -0.172}}, "sites": [{"height_ang": -1.16, "segregation_energy_eV": {"r2SCAN": -0.052, "PBEsol": -0.055, "RPBE": -0.04}, "r2SCAN": {"without_the_guest": {"neighbours_ang": "2 Ir at 2.695, 3 Ir at 2.707, 6 Ir at 2.719, 1 Ir at 3.220", "bader_charge_e": -0.02}, "neighbours_ang": "2 Ir at 2.671, 2 Ir at 2.718, 2 Ir at 2.723, 2 Ir at 2.740, 2 Ir at 2.760, 1 Ir at 2.769, 1 Ir at 3.104", "move_off_the_site_ang": 0.09, "bader_charge_e": 1.76, "segregation_on_the_coarser_mesh_eV": -0.055}}, {"height_ang": -3.37, "segregation_energy_eV": {"r2SCAN": -0.196, "PBEsol": -0.179, "RPBE": -0.172}, "r2SCAN": {"without_the_guest": {"neighbours_ang": "3 Ir at 2.707, 9 Ir at 2.718", "bader_charge_e": 0.02}, "neighbours_ang": "2 Ir at 2.689, 3 Ir at 2.704, 4 Ir at 2.714, 2 Ir at 2.746, 1 Ir at 2.759", "move_off_the_site_ang": 0.04, "bader_charge_e": 1.77, "segregation_on_the_coarser_mesh_eV": -0.193}}, {"height_ang": -5.58, "segregation_energy_eV": {"r2SCAN": 0.047}, "r2SCAN": {"without_the_guest": {"neighbours_ang": "12 Ir at 2.718", "bader_charge_e": 0.0}, "neighbours_ang": "6 Ir at 2.712, 3 Ir at 2.718, 3 Ir at 2.722", "move_off_the_site_ang": 0.01, "bader_charge_e": 1.76, "segregation_on_the_coarser_mesh_eV": 0.051}}, {"height_ang": -7.8, "segregation_energy_eV": {"r2SCAN": 0.015}, "r2SCAN": {"without_the_guest": {"neighbours_ang": "12 Ir at 2.719", "bader_charge_e": 0.0}, "neighbours_ang": "6 Ir at 2.712, 3 Ir at 2.719, 3 Ir at 2.723", "move_off_the_site_ang": 0.0, "bader_charge_e": 1.76, "segregation_on_the_coarser_mesh_eV": 0.024}}, {"height_ang": -10.02, "role": "the reference", "stands_at_eV": 0.0, "r2SCAN": {"without_the_guest": {"neighbours_ang": "12 Ir at 2.719", "bader_charge_e": 0.0}, "neighbours_ang": "6 Ir at 2.712, 6 Ir at 2.720", "move_off_the_site_ang": 0.0, "bader_charge_e": 1.76}}], "change_in_the_fault's_energy_for_each_percent_of_those_sites_mJ_per_m2": {"about": "It's an estimate for dilute guests spread at random, with no segregation. One part sums the energies on the 6 atomic planes of Ir nearest the fault, and is uncertain by about 2.3, from the reference alone. The other is from the fault's own stress, as each per cent changes the lattice by +0.066%, taken as alike along all axes.", "r2SCAN": -10.1, "its_parts": {"from_the_sites": -10.1, "from_the_lattice": 0.0}}, "relaxation_volume_at_the_reference_from_the_cell's_pressure_r2SCAN_ang3": 2.8, "clean_fault_r2SCAN": {"energy_mJ_per_m2": 730, "expansion_along_the_normal_ang": 0.07, "volume_for_each_site_ang3": 14.26}, "perfect_crystal_r2SCAN": {"space_group": "Fm-3m (225)", "unstrained_cell_to_which_the_indices_refer": {"a_ang": 3.845, "b_ang": 3.845, "c_ang": 3.845, "alpha": 90.0, "beta": 90.0, "gamma": 90.0}, "bulk_modulus_at_fixed_shape_and_sites_GPa": 377}, "structures_r2SCAN": {"about": "The atoms are those nearest the guest, in Å from it, with z along the fault's normal.", "cell_ang": [[8.157, -4.709, 0.0], [0.0, 9.419, 0.0], [-0.571, 1.24, 22.269]], "at_a_height_of_-1.16_ang": ["Ta 0.000 0.000 0.000", "Ir -0.571 1.296 2.265", "Ir 0.835 -1.141 2.266", "Ir -1.343 -2.359 -0.119", "Ir -2.715 0.020 -0.120", "Ir 1.367 -2.352 -0.088", "Ir -1.356 2.361 -0.089", "Ir 2.737 0.012 -0.108", "Ir 1.378 2.366 -0.106", "Ir 1.359 -0.771 -2.275", "Ir 0.010 1.565 -2.274", "Ir -1.341 -0.773 -2.296", "Ir -1.904 -1.098 2.193", "Ir 2.138 1.234 2.222", "Ir 0.016 -3.131 -2.301", "Ir -2.706 1.581 -2.301", "Ir 2.729 1.577 -2.299", "Ir -0.562 -3.462 2.229", "Ir -3.280 1.246 2.230", "Ir 3.517 -1.101 2.228", "Ir 0.805 3.598 2.228", "Ir -0.558 -0.321 4.433", "Ir 2.153 -3.465 2.233", "Ir -1.926 3.599 2.233", "Ir -4.060 -2.344 -0.095", "Ir 0.014 -4.703 -0.097", "Ir -4.068 2.364 -0.097", "Ir -2.710 -3.129 -2.305", "Ir 2.733 -3.129 -2.300", "Ir -1.343 3.932 -2.300"], "at_the_reference": ["Ta 0.000 0.000 0.000", "Ir 1.355 2.348 0.000", "Ir 2.711 0.000 0.001", "Ir -1.356 -2.348 0.000", "Ir -2.712 0.000 -0.001", "Ir 1.356 -2.350 0.001", "Ir -1.357 2.349 -0.001", "Ir 1.358 -0.784 -2.222", "Ir -0.001 -1.570 2.221", "Ir -1.359 0.783 2.222", "Ir 0.000 1.569 -2.222", "Ir -1.359 -0.785 -2.222", "Ir 1.359 0.785 2.224", "Ir 2.720 1.570 -2.220", "Ir 0.000 -3.141 -2.220", "Ir 2.720 -1.571 2.220", "Ir -2.721 1.570 -2.220", "Ir -0.001 3.141 2.220", "Ir -2.721 -1.570 2.220", "Ir 4.077 -2.355 0.000", "Ir 1.358 0.784 -4.440", "Ir 4.078 2.354 0.000", "Ir -0.001 4.709 0.000", "Ir 2.721 3.138 2.221", "Ir 4.078 -0.788 -2.222", "Ir -0.001 -1.569 -4.441", "Ir -0.001 1.568 4.443", "Ir -2.722 -3.139 -2.222", "Ir -1.358 3.926 -2.222", "Ir -1.359 -0.784 4.442"]}, "run_times": ["r²SCAN relaxation of the perfect crystal, in the DFT code (1 atoms): 14 s on 8 vCPUs (AMD EPYC).", "r²SCAN single points of the perfect crystal, in the DFT code (10 atoms): 239 s on 8 vCPUs (AMD EPYC).", "r²SCAN relaxations and single points along a slip, in the DFT code, 2 runs (10 atoms): 245 to 1,993 s each on 16 vCPUs (AMD EPYC).", "a search of a guest's sites and forms on the learned potential PET-MAD (120 atoms): 48 s on 16 vCPUs (Intel Xeon).", "r²SCAN runs of the wide cell without a guest, in the DFT code, 2 runs (120 atoms): 316 to 1,418 s each on 16 vCPUs (AMD EPYC, Intel Xeon).", "r²SCAN relaxation and single point of a guest at one site, in the DFT code, 5 runs (120 atoms): 997 to 2,516 s each on 32 vCPUs (AMD EPYC, Intel Xeon).", "PBEsol search for the perfect crystal's volume, in the DFT code (1 atoms): 5 s on 8 vCPUs (AMD EPYC).", "PBEsol single points on r²SCAN's structures, in the DFT code, 3 runs (120 atoms): 1,374 to 2,250 s each on 16 vCPUs (AMD EPYC 9755, Intel Xeon).", "RPBE search for the perfect crystal's volume, in the DFT code (1 atoms): 4 s on 8 vCPUs (AMD EPYC).", "RPBE single points on r²SCAN's structures, in the DFT code, 3 runs (120 atoms): 760 to 933 s each on 16 vCPUs (Intel Xeon, Intel Xeon 6975P-C)."]}